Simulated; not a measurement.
{"series": "Ru clusters on α-cristobalite SiO₂(101) with 4.9 NH₂ per nm²", "what_changes": "the number of atoms", "about": "These values are gathered from the members' own records, and the series may have further members that aren't given here. A pair of members is compared in the methods that have both. The methods disagree on it if two put it in opposite orders, each by more than any stated margin, and it's otherwise too close to tell if one is within that margin. Signs are counted likewise. A percentage is null where the mean size is within the margin. Agreement between methods doesn't show that they're right.", "quantities": [{"quantity": "heaped less flat, for the whole cluster (positive if flat is lower), in eV", "methods_and_checks": ["Slab DFT in our DFT code, on the lowest flat and heaped clusters that a search with learned potentials and DFT found. Each semilocal method relaxed those, and any hybrid's or VASP's values are single points. A positive binding is a gain. One that breaks or much stretches a bond of the slab counts as reacted, and is used only where no other was found, or where most clusters react. A cluster is heaped if an atom sits on top of others, or stands over 1.2 Å above one and clearly further from the slab, so an upright one counts. Any other is called flat, and can be tilted, puckered or even three-dimensional. Either may be a saddle. This method missed our own marks against measurements. In r²SCAN+rVV10, dimers' binding on metals had a median error of 47% (0.09 eV; always guessing the measured median gives 34%), too strong in 6 of 14, with the right sign in 10 of 11 changes over 0.1 eV. Lone atoms' binding, nearly all on metals, had a median error of 26% (0.53 eV; always guessing the measured median gives 15%), too strong in 21 of 26, with the right sign in 48 of 62 changes over 0.1 eV. Whether the flat cluster of six is the lower gave the observed wetting in 50 of 59 pairs, and wrongly said 'wets' in 9 and 'does not wet' in 0, while guessing that metals alone are wetted gets 50. No nitride, silica or passivated face was among these. The search can miss a form's lowest cluster, and the slab, its mesh or a sheet's cell can be too small. A search of twice the effort from another seed, on 25 random pairs whose surface mostly stays intact, ended over 0.1 eV lower for 8 of 129 structures and as much higher for 1 (by at most 1.2 eV, or 11% of that one's binding against free atoms). It found 6 forms that the first hadn't, and missed 3. With a denser mesh (and a metal one layer thicker) or a wider sheet, the binding per atom of 12 clusters of four against free atoms moved by at most 0.09 eV (2%). Heaped less flat moved by at most 0.11 eV (10% of its mean size), but for one case whose new search missed the lowest heap, by 2.0 eV."], "members": [{"member": "2 atoms", "note": "A reacted structure lies 0.7 eV lower in r²SCAN+rVV10. Its own record lists doubts.", "r²SCAN+rVV10": 0.28, "PBEsol": 0.62, "rev-vdW-DF2": 0.27, "HSE06+D3(BJ)": 0.26}, {"member": "3 atoms", "note": "A reacted structure lies 1.1 eV lower in r²SCAN+rVV10. Its own record lists doubts.", "r²SCAN+rVV10": -0.03, "PBEsol": 0.91}, {"member": "4 atoms", "note": "Its flat form's atoms differ in height by 1.0 Å, so that form isn't a level layer. A reacted structure lies 1.5 eV lower in r²SCAN+rVV10. Its own record lists doubts.", "r²SCAN+rVV10": 0.06, "PBEsol": 0.06, "rev-vdW-DF2": 0.08, "HSE06+D3(BJ)": 0.08}, {"member": "5 atoms", "note": "Its flat form's atoms differ in height by 1.5 Å, so that form isn't a level layer. Its heaped form reaches 1.0 Å deeper than the flat one, into the surface or a hollow of it, and so isn't a mound on top. Its own record lists doubts.", "r²SCAN+rVV10": -1.92, "PBEsol": -2.39, "rev-vdW-DF2": -2.1}], "agreement": {"margin": 0.05, "all methods": {"on_each_member's_sign": {"agree": 3, "disagree": 0, "too_close_to_tell": 1}, "on_each_pair's_order": {"agree": 4, "disagree": 2}}, "PBEsol against r²SCAN+rVV10": {"on_each_member's_sign": {"agree": 3, "disagree": 0, "too_close_to_tell": 1}, "on_each_pair's_order": {"agree": 4, "disagree": 2}, "mean_difference": 0.202, "mean_absolute_difference_as_percent_of_the_mean_size": 76.4, "mean_absolute_difference_in_changes_between_members_as_percent_of_their_mean_size": 68.3}, "rev-vdW-DF2 against r²SCAN+rVV10": {"on_each_member's_sign": {"agree": 3, "disagree": 0}, "on_each_pair's_order": {"agree": 3, "disagree": 0}, "mean_difference": -0.0567, "mean_absolute_difference_as_percent_of_the_mean_size": 9.3, "mean_absolute_difference_in_changes_between_members_as_percent_of_their_mean_size": 9.1}, "HSE06+D3(BJ) against r²SCAN+rVV10": {"on_each_member's_sign": {"agree": 2, "disagree": 0}, "on_each_pair's_order": {"agree": 1, "disagree": 0}, "mean_difference": 0.0, "mean_absolute_difference_as_percent_of_the_mean_size": 11.8, "mean_absolute_difference_in_changes_between_members_as_percent_of_their_mean_size": 18.2}}}, {"quantity": "binding of the last atom, against a lone adatom, in eV", "methods_and_checks": ["Slab DFT in our DFT code, on the lowest flat and heaped clusters that a search with learned potentials and DFT found. Each semilocal method relaxed those, and any hybrid's or VASP's values are single points. A positive binding is a gain. One that breaks or much stretches a bond of the slab counts as reacted, and is used only where no other was found, or where most clusters react. A cluster is heaped if an atom sits on top of others, or stands over 1.2 Å above one and clearly further from the slab, so an upright one counts. Any other is called flat, and can be tilted, puckered or even three-dimensional. Either may be a saddle. This method missed our own marks against measurements. In r²SCAN+rVV10, dimers' binding on metals had a median error of 47% (0.09 eV; always guessing the measured median gives 34%), too strong in 6 of 14, with the right sign in 10 of 11 changes over 0.1 eV. Lone atoms' binding, nearly all on metals, had a median error of 26% (0.53 eV; always guessing the measured median gives 15%), too strong in 21 of 26, with the right sign in 48 of 62 changes over 0.1 eV. Whether the flat cluster of six is the lower gave the observed wetting in 50 of 59 pairs, and wrongly said 'wets' in 9 and 'does not wet' in 0, while guessing that metals alone are wetted gets 50. No nitride, silica or passivated face was among these. The search can miss a form's lowest cluster, and the slab, its mesh or a sheet's cell can be too small. A search of twice the effort from another seed, on 25 random pairs whose surface mostly stays intact, ended over 0.1 eV lower for 8 of 129 structures and as much higher for 1 (by at most 1.2 eV, or 11% of that one's binding against free atoms). It found 6 forms that the first hadn't, and missed 3. With a denser mesh (and a metal one layer thicker) or a wider sheet, the binding per atom of 12 clusters of four against free atoms moved by at most 0.09 eV (2%). Heaped less flat moved by at most 0.11 eV (10% of its mean size), but for one case whose new search missed the lowest heap, by 2.0 eV."], "members": [{"member": "2 atoms", "note": "A reacted structure lies 0.7 eV lower in r²SCAN+rVV10. Its own record lists doubts.", "r²SCAN+rVV10": 1.55, "PBEsol": 0.76, "rev-vdW-DF2": 1.1, "HSE06+D3(BJ)": 1.3}, {"member": "3 atoms", "note": "In r²SCAN+rVV10 the lone adatom has sunk into the surface, while 3 of the 3 atoms of the cluster that the energies use lie over 1.5 Å higher. So its bindings against lone adatoms include the cost of bringing those up, and don't say how atoms bind when they meet on top of the surface. A reacted structure lies 1.1 eV lower in r²SCAN+rVV10. Its own record lists doubts.", "r²SCAN+rVV10": 1.68, "PBEsol": 1.63, "rev-vdW-DF2": 1.46}, {"member": "4 atoms", "note": "In r²SCAN+rVV10 the lone adatom has sunk into the surface, while 4 of the 4 atoms of the cluster that the energies use lie over 1.5 Å higher. So its bindings against lone adatoms include the cost of bringing those up, and don't say how atoms bind when they meet on top of the surface. Its flat form's atoms differ in height by 1.0 Å, so that form isn't a level layer. A reacted structure lies 1.5 eV lower in r²SCAN+rVV10. Its own record lists doubts.", "r²SCAN+rVV10": 2.36, "PBEsol": 1.83, "rev-vdW-DF2": 2.83}], "agreement": {"margin": 0.05, "all methods": {"on_each_member's_sign": {"agree": 3, "disagree": 0}, "on_each_pair's_order": {"agree": 3, "disagree": 0}}, "PBEsol against r²SCAN+rVV10": {"on_each_member's_sign": {"agree": 3, "disagree": 0}, "on_each_pair's_order": {"agree": 3, "disagree": 0}, "mean_difference": -0.457, "mean_absolute_difference_as_percent_of_the_mean_size": 24.5, "mean_absolute_difference_in_changes_between_members_as_percent_of_their_mean_size": 91.4}, "rev-vdW-DF2 against r²SCAN+rVV10": {"on_each_member's_sign": {"agree": 3, "disagree": 0}, "on_each_pair's_order": {"agree": 3, "disagree": 0}, "mean_difference": -0.0667, "mean_absolute_difference_as_percent_of_the_mean_size": 20.4, "mean_absolute_difference_in_changes_between_members_as_percent_of_their_mean_size": 113.6}}}, {"quantity": "energy per atom over the bulk metal, in eV", "methods_and_checks": ["Slab DFT in our DFT code, on the lowest flat and heaped clusters that a search with learned potentials and DFT found. Each semilocal method relaxed those, and any hybrid's or VASP's values are single points. A positive binding is a gain. One that breaks or much stretches a bond of the slab counts as reacted, and is used only where no other was found, or where most clusters react. A cluster is heaped if an atom sits on top of others, or stands over 1.2 Å above one and clearly further from the slab, so an upright one counts. Any other is called flat, and can be tilted, puckered or even three-dimensional. Either may be a saddle. This method missed our own marks against measurements. In r²SCAN+rVV10, dimers' binding on metals had a median error of 47% (0.09 eV; always guessing the measured median gives 34%), too strong in 6 of 14, with the right sign in 10 of 11 changes over 0.1 eV. Lone atoms' binding, nearly all on metals, had a median error of 26% (0.53 eV; always guessing the measured median gives 15%), too strong in 21 of 26, with the right sign in 48 of 62 changes over 0.1 eV. Whether the flat cluster of six is the lower gave the observed wetting in 50 of 59 pairs, and wrongly said 'wets' in 9 and 'does not wet' in 0, while guessing that metals alone are wetted gets 50. No nitride, silica or passivated face was among these. The search can miss a form's lowest cluster, and the slab, its mesh or a sheet's cell can be too small. A search of twice the effort from another seed, on 25 random pairs whose surface mostly stays intact, ended over 0.1 eV lower for 8 of 129 structures and as much higher for 1 (by at most 1.2 eV, or 11% of that one's binding against free atoms). It found 6 forms that the first hadn't, and missed 3. With a denser mesh (and a metal one layer thicker) or a wider sheet, the binding per atom of 12 clusters of four against free atoms moved by at most 0.09 eV (2%). Heaped less flat moved by at most 0.11 eV (10% of its mean size), but for one case whose new search missed the lowest heap, by 2.0 eV."], "members": [{"member": "2 atoms", "note": "A reacted structure lies 0.7 eV lower in r²SCAN+rVV10. Its own record lists doubts.", "r²SCAN+rVV10": 4.07, "PBEsol": 4.27, "rev-vdW-DF2": 4.18}, {"member": "3 atoms", "note": "A reacted structure lies 1.1 eV lower in r²SCAN+rVV10. Its own record lists doubts.", "r²SCAN+rVV10": 3.77, "PBEsol": 3.85, "rev-vdW-DF2": 3.88}, {"member": "4 atoms", "note": "Its flat form's atoms differ in height by 1.0 Å, so that form isn't a level layer. A reacted structure lies 1.5 eV lower in r²SCAN+rVV10. Its own record lists doubts.", "r²SCAN+rVV10": 3.45, "PBEsol": 3.59, "rev-vdW-DF2": 3.38}, {"member": "5 atoms", "note": "Its flat form's atoms differ in height by 1.5 Å, so that form isn't a level layer. Its heaped form reaches 1.0 Å deeper than the flat one, into the surface or a hollow of it, and so isn't a mound on top. Its own record lists doubts.", "r²SCAN+rVV10": 3.09, "PBEsol": 3.08, "rev-vdW-DF2": 3.01}, {"member": "6 atoms", "note": "Its flat form's atoms differ in height by 1.5 Å, so that form isn't a level layer. Its own record lists doubts.", "r²SCAN+rVV10": 2.92, "PBEsol": 3.01, "rev-vdW-DF2": 2.85}], "agreement": {"margin": 0.04, "all methods": {"on_each_member's_sign": {"agree": 5, "disagree": 0}, "on_each_pair's_order": {"agree": 10, "disagree": 0}}, "PBEsol against r²SCAN+rVV10": {"on_each_member's_sign": {"agree": 5, "disagree": 0}, "on_each_pair's_order": {"agree": 10, "disagree": 0}, "mean_difference": 0.1, "mean_absolute_difference_as_percent_of_the_mean_size": 3.0, "mean_absolute_difference_in_changes_between_members_as_percent_of_their_mean_size": 16.1}, "rev-vdW-DF2 against r²SCAN+rVV10": {"on_each_member's_sign": {"agree": 5, "disagree": 0}, "on_each_pair's_order": {"agree": 10, "disagree": 0}, "mean_difference": 0.0, "mean_absolute_difference_as_percent_of_the_mean_size": 2.5, "mean_absolute_difference_in_changes_between_members_as_percent_of_their_mean_size": 18.8}}}]}